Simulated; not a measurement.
{"formula": "La11In6Si4", "space_group": "I4/mmm", "property": "orbital make-up of the electronic states", "method": {"name": "r²SCAN, with Löwdin's projections of the states", "program": "our DFT code", "known_error": "In our tests on 61 crystals, our DFT code and VASP agreed within 0.05 eV on a centre and 1 point on a share nine times in ten, but another choice of orbitals often changes a share by 10 to 60% of itself, and typically moves a centre by 0.1 eV, or by 0.3 for an early metal's d and 0.7 for a metal's p."}, "notes": ["Our DFT code projects the states on free atoms' orbitals, made orthogonal by Löwdin's method, and our own script averages over energy, so counts and shares are approximate.", "A shell's centre is the mean energy of the middle 80% of its filled states, over all its element's atoms, and its marks are the means around their 10% and 90% points. Its count includes its share of the bonds, so a formally empty shell has one too.", "Energies are from the Fermi level, and states are counted down to −12 eV, or −17 for La 5d, In 5s, In 5p and Si 3p. A shell may have gaps between its marks, so its centre is a mean and needn't be a level. Weight in a distant band can pull a mark far out, and the centre too.", "Densities of states are of both spins, and are converged to about 5%, except beside narrow peaks and in dips. Those at the Fermi level are averaged over about 0.1 eV, so beside a steep edge they take in its tail.", "The rest of the states lies in shells that aren't named, such as most elements' outer s, or in no orbital, as between the atoms. Most metals' empty p shells aren't projected on, so their neighbours' counts and shares take in part of that weight.", "The d shell of La is wide enough to take in part of the neighbours' states, so its weight in the filled states and at the Fermi level can be too high.", "The f shell of La is empty in the free atom, so its count is mixed in from other states, and its weight in the filled states and at the Fermi level depends much on the projection.", "These states are calculated without spin–orbit coupling, which would split In 5p."], "caution": "The crystal's structure or ground state is in some doubt; see the notes after the results.", "values": {"filled_shells": {"La 5d": {"electrons_per_atom": 2.1, "centre_eV": -1.62, "lower_mark_eV": -5.6, "upper_mark_eV": -0.3}, "La 4f": {"electrons_per_atom": 0.1, "centre_eV": -1.04, "lower_mark_eV": -3.4, "upper_mark_eV": -0.2}, "In 5s": {"electrons_per_atom": 1.2, "centre_eV": -5.2, "lower_mark_eV": -6.7, "upper_mark_eV": -2.5}, "In 5p": {"electrons_per_atom": 2.1, "centre_eV": -1.48, "lower_mark_eV": -4.9, "upper_mark_eV": -0.3}, "Si 3p": {"electrons_per_atom": 3.0, "centre_eV": -1.51, "lower_mark_eV": -2.5, "upper_mark_eV": -0.6}}, "states_at_the_fermi_level_per_eV_per_atom": 0.66, "mean_states_per_eV_per_atom_in_ranges_from_the_fermi_level": {"−1.5 to 0 eV": 0.92, "−0.3 to 0 eV": 0.7, "0 to 0.3 eV": 0.6, "0 to 1.5 eV": 0.82}, "shares_at_the_fermi_level_percent": {"La 5d": 56, "In 5p": 26, "Si 3p": 6, "La 4f": 5, "In 5s": 1, "the rest": 5}, "states_at_the_fermi_level_per_eV_per_atom_of_its_element": {"La 5d": 0.71, "La 4f": 0.066, "In 5s": 0.029, "In 5p": 0.6, "Si 3p": 0.22}}, "structure": {"cell": {"a": 12.206, "c": 16.927}, "sites": [["La", "4e", 0, 0, 0.3388], ["La", "8h", 0.1659, 0.1659, 0], ["La", "16n", 0, 0.2519, 0.1887], ["La", "16n", 0, 0.3465, 0.4048], ["In", "8h", 0.3724, 0.3724, 0], ["In", "16m", 0.2078, 0.2078, 0.3298], ["Si", "4d", 0, 0.5, 0.25], ["Si", "4e", 0, 0, 0.1255], ["Si", "8i", 0.3435, 0, 0]], "relaxed_in": "r²SCAN", "starting_structure": "a guess, made by putting other elements into another crystal's structure, and relaxing or resizing it with learned potentials"}, "ground_state": {"method": "r²SCAN", "program": "our DFT code", "energy_above_hull_meV_per_atom": 3, "magnetic_order": "ferromagnetic", "kind_of_order_is_decided_in_this_method": false}, "notes_on_the_results": {"notes": ["Within 1.5 eV of the Fermi level the density of states, per eV and atom and averaged over about 0.1 eV, is highest (1.22) at −0.85 eV. It stays above half of that from −2.03 to +0.13 eV, which reaches beyond those 1.5 eV. Within 1.5 eV of the Fermi level it is lowest (0.57) at +0.20 eV.", "The remaining notes are on the crystal's structure and ground state.", "The magnetic order is undecided, since a rougher run with opposed spins, which are slight within the atomic spheres, ended near or below parallel spins and wasn't followed up. DFT often gives a metal weak moments that the real one lacks, so this one's may not be real."]}, "run_times": {"this_property": ["Our DFT code, r²SCAN single point with density of states (42 atoms, 4×4×4 k-mesh, 8×8×8 k-mesh for the density of states, spin-polarised): 17 min on 16 vCPUs (Intel Xeon)."]}}